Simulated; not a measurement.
{"formula": "La3Ge6N11", "space_group": "P4bm", "property": "band gap", "method": {"name": "HSE06, without phonons or spin–orbit coupling, but for the values that name the coupling", "program": "dft", "known_error": "In our tests on crystals other than halides to which it gave 4 to 6 eV, HSE06 missed 14 measured band gaps by 0.4 eV on average, nearly always too narrow, and 28 edges of absorption by as much, either way."}, "values": {"band_gap_eV": 4.25, "gap_type": "indirect, but nearly direct", "valence_top_at": "Z", "conduction_bottom_at": "Γ", "least_direct_gap_eV": 4.28, "least_direct_gap_at": "Z", "band_gap_with_spin_orbit_eV": 4.25}, "structure": {"cell": {"a": 10.536, "c": 5.115}, "sites": [["La", "2a", 0, 0, 0], ["La", "4c", 0.1797, 0.6797, 0.0108], ["Ge", "4c", 0.3811, 0.8811, 0.063], ["Ge", "8d", 0.079, 0.2084, 0.547], ["N", "2b", 0.5, 0, 0.1143], ["N", "4c", 0.3487, 0.8487, 0.7108], ["N", "8d", 0.0788, 0.2214, 0.1877], ["N", "8d", 0.0804, 0.8177, 0.678]], "relaxed_in": "r²SCAN", "starting_structure": "a guess, made by putting other elements into another crystal's structure, and relaxing or resizing it with learned potentials"}, "ground_state": {"method": "r²SCAN", "program": "dft", "energy_above_hull_meV_per_atom": 0, "band_gap_eV": 3.44, "magnetic_order": "none"}, "notes_on_the_results": {"notes": ["Spin–orbit coupling doesn't change the gap in r²SCAN on this structure, and so is taken not to change HSE06's."]}, "run_times": {"this_property": ["HSE06 single point with band energies (40 atoms, 8 k-points, bands at 2 k-points): 32 s on 16 vCPUs (AMD EPYC).", "r²SCAN+SOC single point with band energies (40 atoms, 24 k-points, with a search for the band edges over many further k-points): 3.0 min on 16 vCPUs (AMD EPYC).", "Together these used 57 vCPU-minutes.", "Of these, the runs added for a study of the band edges with spin–orbit coupling (methods run: r²SCAN+SOC) used 48 vCPU-minutes.", "A calculation may also rest on runs that weren't added for it."]}}